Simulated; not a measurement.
{"formula": "Ra2PaP3", "space_group": "C2/m", "property": "Bader charges", "method": {"name": "r²SCAN+rVV10, with Bader's analysis of the density", "program": "our DFT code", "known_error": "In our tests on over 100 crystals, our DFT code's and VASP's mean charges of an element differed by 0.01 e in the median, and by about 0.3 e at most, in perchlorates, where our DFT code's match a calculation with all the electrons."}, "notes": ["A Bader charge is not an oxidation state: in a salt it's usually smaller, and in an alloy it also counts how the atoms share the space.", "Our own script averages the atoms' charges, and gives any maximum of the density on a bond between two like atoms of a non-metal or metalloid to those atoms.", "The values leave out spin–orbit coupling.", "The remaining notes are on the crystal's structure and ground state.", "Nearly all the compounds of Ra from which the hull is built are copies of like elements' compounds, so a missing competing phase is likelier than usual.", "Few compounds of Pa have been made, so a missing competing phase is likelier than usual."], "caution": "The crystal's structure or ground state is in some doubt; see the notes after the results.", "structure": {"cell": {"a": 7.632, "b": 13.169, "c": 7.913, "beta": 108.74}, "sites": [["Ra", "2a", 0, 0, 0], ["Ra", "2d", 0, 0.5, 0.5], ["Ra", "4g", 0, 0.342, 0], ["Pa", "4h", 0, 0.1676, 0.5], ["P", "4i", 0.1873, 0, 0.6971], ["P", "8j", 0.242, 0.1894, 0.2963]], "relaxed_in": "r²SCAN+rVV10", "starting_structure": "a guess, made by putting other elements into another crystal's structure, with its cell estimated from like compounds, by learned potentials and a fit to DFT's volumes"}, "values": {"mean_charges_e": {"Ra": 1.36, "Pa": 2.01, "P": -1.58}, "mean_basin_volumes_Å3": {"Ra": 32.3, "Pa": 21.6, "P": 34.0}}, "ground_state": {"method": "r²SCAN+rVV10", "program": "our DFT code", "energy_above_hull_meV_per_atom": 0, "magnetic_order": "none"}, "notes_on_the_results": {"notes": ["The remaining notes are on the crystal's structure and ground state.", "At its size, the gap in r²SCAN+rVV10 is typically 20 to 40% too narrow, by our tests, and can be under half the real one."]}, "run_times": {"this_property": ["Our DFT code, r²SCAN+rVV10 single point with Bader charges (12 atoms, 96 k-points): 22 s on 16 vCPUs (Intel Xeon)."]}}